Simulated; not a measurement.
{"material": "F-43m GaN(110) on P-3m1 Hf₂N₂S(0001)", "family": "junctions of semiconductors and insulators", "design": {"substrate": "Hf2N2S", "film": "GaN F-43m", "fit": 1}, "method": "One abrupt interface between two stoichiometric slabs in vacuum, at 0 K, with the film strained to the substrate. Indices are on the axes of each space group's standard setting. Each crystal was relaxed beforehand in r²SCAN+rVV10 in VASP. The learned potential PET-MAD ranked its faces and endings, and with D3 chose the arrangement, and but for magnetic metals and some other magnets set the film's thinning and inner displacements and each slab's far face, which DFT holds as they are. r²SCAN+rVV10 in our DFT code (PAW, 480 eV, dipole correction) relaxed up to 6 Å on each side of the interface, and the same atoms of each slab alone, for up to three pairs of endings. The values are those of the pair with the highest work of separation less the cost of its two cuts, which is the potential's less what the bare slabs gain in DFT. Band edges are those of the unstrained bulk crystals in HSE06, plus any spin–orbit shift from r²SCAN in VASP, lined up by the atoms' potentials in each slab's middle, and followed to the interface along any field there.", "check_against_measurements": {"summary": "The valence offsets were compared with published measurements on 103 pairs, whatever face was measured, and the conduction offsets on 40, many of them derived from measured gaps. They were 0.91 and 0.93 eV off (root mean square). Half of the valence offsets were within 0.38 eV, but 19 missed by over 1 eV, and the worst by 3.9 eV. Sorted afterwards, those with a face that is said to be made neutral by a partly filled plane, or with a warning of a field, did no better than predicting no change, and those with a gap of over 6 eV were about 1.2 eV off. The work and the dipole are unchecked. About a fifth of the library was added after this comparison: most of its magnets, ordered alloys and semimetals, every crystal of over 24 atoms, and those with Pr, Nd or a noble gas.", "properties": {"valence offset": {"bar": "missed, with a mean error in a change of 0.92 eV, against a bar of 0.35 and 1.76 for predicting no change", "least_change_taken_as_resolved": "0.95 eV"}, "conduction offset": {"bar": "missed, with a mean error in a change of 0.70 eV, against a bar of 0.35 and 1.42 for predicting no change", "least_change_taken_as_resolved": "0.95 eV"}}}, "known_limit": "Our DFT code often warns that a k-mesh, which is shifted off Γ, lacks the crystal's symmetry. For 107 bulk crystals with that warning, the HSE06 gaps were within 0.1 eV of VASP's. Its effect on the slabs is untested.", "warnings": ["Nothing tests how far the two crystals would react in time, or whether this interface could be grown. Other faces, endings or oxygen contents can give very different values."], "substrate": {"formula": "Hf2N2S", "space_group": "P-3m1", "lattice_lengths_A": [3.571, 3.571, 6.394], "face": "(0001)", "cells_in_the_ending": 1, "outer_planes_before_relaxing": "N, Hf at 0.4 Å, S at 2.3 Å", "on_the_relaxed_bare_face": "each element's outermost atom lies at a depth of 0.0 Å for N, 0.5 Å for Hf and 2.4 Å for S", "hse06_gap_eV": 1.75, "r2scan_rvv10_gap_without_spin_orbit_coupling_eV": 1.18, "spin_orbit_coupling_included": true, "bare_ionisation_energy_eV": 6.06, "bare_electron_affinity_eV": 4.31}, "film": {"formula": "GaN", "space_group": "F-43m", "lattice_lengths_A": [4.497, 4.497, 4.497], "face": "(110)", "cells_in_the_ending": 1, "outer_planes_before_relaxing": "GaN, GaN at 1.6 Å", "on_the_relaxed_bare_face": "each element's outermost atom lies at a depth of 0.0 Å for N and 0.2 Å for Ga", "note": "The lattice lengths are the unstrained crystal's, and the bare levels the strained film's.", "hse06_gap_eV": 3.0, "r2scan_rvv10_gap_without_spin_orbit_coupling_eV": 2.14, "spin_orbit_coupling_included": true, "bare_ionisation_energy_eV": 6.66, "bare_electron_affinity_eV": 3.66}, "fit": "4 cells of GaN(110) on 5 of Hf₂N₂S(0001), with [1-10] along [1-100], in 55.2 Å² and 196 atoms; the film is strained by −0.7% and −2.7% in the plane and +0.8% along its normal", "values": {"valence_offset_eV": -0.95, "conduction_offset_eV": 0.3, "work_of_separation_J_per_m2": 1.96, "shortest_distance_across_A": 1.96, "interface_dipole_eV": -0.35, "alignment": "straddling (type I), with the lower conduction edge in Hf₂N₂S and the higher valence edge in Hf₂N₂S"}, "standard_errors": {}, "definitions": {"valence_offset_eV": "The film's valence edge less the substrate's.", "conduction_offset_eV": "The film's conduction edge less the substrate's.", "work_of_separation_J_per_m2": "The energy to part the interface into two relaxed slabs, with the film still strained.", "shortest_distance_across_A": "The shortest distance between an atom of the substrate and one of the film.", "interface_dipole_eV": "How far joining raises the film's levels against the substrate's, from where a common vacuum level puts them."}, "search": ["the learned potential PET-MAD, with D3's dispersion, relaxed 32 placings, and has a work of separation of 1.92 J/m² for this one", "Hf₂N₂S ends, before relaxing and in one cell of its face, in N, Hf at 0.4 Å, S at 2.3 Å", "GaN ends, before relaxing and in one cell of its face, in GaN, GaN at 1.6 Å"], "other_endings": [], "bonding": "shortest distance across 1.96 Å (Ga–N, the film's atom first); contacts within 1.17 times their covalent radii and 0.7 Å of both atoms' shortest: Ga–N 7.2 per nm² at 1.96–2.11 Å, N–Hf 7.2 per nm² at 2.15–2.48 Å", "structure": {"cell_A": [[0.0, 6.185, 0.0], [-8.927, -3.092, 0.0], [0.0, 0.0, 57.6]], "symbols": "N Hf S Hf N N Hf S Hf N N Hf S Hf N N Hf S Hf N N Hf S Hf N N Hf S Hf N N Hf S Hf N N Hf S Hf N N Hf S Hf N N Hf S Hf N N Hf S Hf N N Hf S Hf N N Hf S Hf N N Hf S Hf N N Hf S Hf N N Hf S Hf N N Hf S Hf N N Hf S Hf N N Hf S Hf N N Hf S Hf N Ga N Ga N Ga N Ga N Ga N Ga N Ga N Ga N Ga N Ga N Ga N Ga N Ga N Ga N Ga N Ga N Ga N Ga N Ga N Ga N Ga N Ga N Ga N Ga N Ga N Ga N Ga N Ga N Ga N Ga N Ga N Ga N Ga N Ga N Ga N Ga N Ga N Ga N Ga N Ga N Ga N Ga N Ga N Ga N Ga N Ga N Ga N Ga N", "substrate_atoms": 100, "positions_from_the_learned_potential_A": [[-7.14, 2.06, 7.07], [-5.36, 1.03, 7.6], [-7.14, 0.0, 9.5], [-7.14, 2.06, 11.38], [-5.36, 1.03, 11.83], [-7.14, 2.06, 13.55], [-5.36, 1.03, 13.99], [-7.14, 0.0, 15.89], [-7.14, 2.06, 17.78], [-5.36, 1.03, 18.22], [-7.14, 2.06, 19.94], [-5.36, 1.03, 20.39], [-7.14, 0.0, 22.28], [-7.14, 2.06, 24.17], [-5.36, 1.03, 24.62], [-7.13, 2.09, 26.34], [-5.37, 1.0, 26.78], [-7.12, -0.0, 28.48], [-7.26, 1.98, 30.21], [-5.74, 0.84, 30.95], [-3.57, 2.06, 7.07], [-1.79, 1.03, 7.6], [-3.57, 0.0, 9.5], [-3.57, 2.06, 11.38], [-1.79, 1.03, 11.83], [-3.57, 2.06, 13.55], [-1.79, 1.03, 13.99], [-3.57, 0.0, 15.89], [-3.57, 2.06, 17.78], [-1.79, 1.03, 18.22], [-3.57, 2.06, 19.94], [-1.79, 1.03, 20.39], [-3.57, 0.0, 22.28], [-3.57, 2.06, 24.17], [-1.79, 1.03, 24.62], [-3.59, 2.05, 26.34], [-1.8, 1.06, 26.78], [-3.62, -0.08, 28.76], [-3.87, 2.03, 30.89], [-2.15, 0.95, 31.13], [-5.36, -1.03, 7.07], [-3.57, 4.12, 7.6], [-5.35, 3.1, 9.5], [-5.36, -1.03, 11.38], [-3.57, 4.12, 11.83], [-5.36, -1.03, 13.55], [-3.57, 4.12, 13.99], [-5.36, 3.09, 15.89], [-5.36, -1.03, 17.78], [-3.57, 4.12, 18.22], [-5.36, -1.03, 19.94], [-3.57, 4.12, 20.39], [-5.36, 3.09, 22.28], [-5.36, -1.03, 24.17], [-3.57, 4.12, 24.62], [-5.33, -1.06, 26.32], [-3.53, 4.12, 26.81], [-5.24, 3.1, 28.81], [-5.22, -1.13, 30.77], [-3.18, 3.97, 31.29], [-0.0, 2.06, 7.07], [-7.14, -2.06, 7.6], [-8.93, -3.09, 9.5], [-0.0, 2.06, 11.38], [-7.14, -2.06, 11.83], [-0.0, 2.06, 13.55], [-7.14, -2.06, 13.99], [0.0, 0.0, 15.89], [-0.0, 2.06, 17.78], [-7.14, -2.06, 18.22], [-0.0, 2.06, 19.94], [-7.14, -2.06, 20.39], [0.0, 0.0, 22.28], [-0.0, 2.06, 24.17], [-7.14, -2.06, 24.62], [-0.01, 2.05, 26.29], [-7.14, -2.03, 26.75], [-0.06, 0.14, 28.69], [-0.08, 1.99, 30.92], [-7.11, -2.2, 31.21], [-1.79, 5.16, 7.07], [-0.0, 4.12, 7.6], [-1.78, 3.1, 9.5], [-1.79, 5.15, 11.38], [-0.0, 4.12, 11.83], [-1.79, 5.15, 13.55], [-0.0, 4.12, 13.99], [-1.79, 3.09, 15.89], [-1.79, 5.15, 17.78], [-0.0, 4.12, 18.22], [-1.79, 5.15, 19.94], [-0.0, 4.12, 20.39], [-1.79, 3.09, 22.28], [-1.79, 5.15, 24.17], [-0.0, 4.12, 24.62], [-1.78, 5.18, 26.34], [-0.0, 4.1, 26.79], [-1.75, 3.12, 28.6], [-1.66, 5.11, 30.51], [-8.83, 0.89, 30.79], [-3.84, 2.24, 50.29], [-2.9, 0.7, 50.53], [-6.27, 3.79, 48.94], [-5.15, 2.25, 48.89], [-4.04, 2.25, 47.28], [-2.9, 3.79, 47.3], [-6.28, 3.79, 45.7], [-5.14, 2.25, 45.7], [-4.05, 2.25, 44.1], [-2.91, 3.79, 44.1], [-6.28, 0.7, 42.49], [-5.14, 2.25, 42.49], [-4.05, 2.25, 40.89], [-2.91, 0.7, 40.89], [-6.28, 3.79, 39.29], [-5.14, 2.25, 39.29], [-4.05, 2.25, 37.71], [-2.92, 3.79, 37.7], [-6.31, 3.79, 36.11], [-5.17, 2.25, 36.13], [-4.04, 2.27, 34.59], [-2.92, 3.79, 34.59], [-6.27, 3.72, 32.99], [-4.96, 2.28, 32.92], [-8.31, -0.85, 50.29], [-7.37, -2.39, 50.53], [-1.81, 3.79, 48.94], [-0.69, 2.25, 48.89], [-8.51, -0.85, 47.28], [-7.37, 0.7, 47.3], [-1.82, 3.79, 45.7], [-0.68, 2.25, 45.7], [-8.52, -0.85, 44.1], [-7.38, 0.7, 44.1], [-1.82, 0.7, 42.49], [-0.68, 2.25, 42.49], [-8.52, -0.85, 40.89], [-7.38, -2.39, 40.89], [-1.82, 3.79, 39.29], [-0.68, 2.25, 39.29], [-8.51, -0.85, 37.7], [-7.38, 0.7, 37.68], [-1.79, 3.79, 36.13], [-0.65, 2.25, 36.09], [-8.47, -0.83, 34.48], [-7.34, 0.73, 34.4], [-1.91, 3.78, 32.98], [-0.68, 2.27, 32.94], [-3.84, -0.85, 50.29], [-2.9, 3.79, 50.53], [-6.27, 0.7, 48.94], [-5.15, -0.85, 48.89], [-4.04, -0.85, 47.28], [-2.9, 0.7, 47.3], [-6.28, 0.7, 45.7], [-5.14, -0.85, 45.7], [-4.05, -0.85, 44.1], [-2.91, 0.7, 44.1], [-6.28, 3.79, 42.49], [-5.14, -0.85, 42.49], [-4.05, -0.85, 40.89], [-2.91, 3.79, 40.89], [-6.28, 0.7, 39.29], [-5.14, -0.85, 39.29], [-4.06, -0.84, 37.69], [-2.91, 0.7, 37.69], [-6.3, 0.71, 36.08], [-5.17, -0.85, 36.09], [-4.05, -0.87, 34.51], [-2.96, 0.71, 34.56], [-6.06, 0.73, 32.94], [-5.14, -0.92, 32.91], [-8.31, 2.24, 50.29], [-7.37, 0.7, 50.53], [-1.81, 0.7, 48.94], [-0.69, 5.34, 48.89], [-8.51, 2.25, 47.28], [-7.37, -2.39, 47.3], [-1.82, 0.7, 45.7], [-0.68, 5.34, 45.7], [-8.52, 2.25, 44.1], [-7.38, -2.39, 44.1], [-1.82, 3.79, 42.49], [-0.68, 5.34, 42.49], [-8.52, 2.25, 40.89], [-7.38, 0.7, 40.89], [-1.82, 0.7, 39.29], [-0.68, 5.34, 39.29], [-8.51, 2.25, 37.69], [-7.39, -2.39, 37.7], [-1.79, 0.7, 36.12], [-0.65, 5.33, 36.07], [-8.57, 2.22, 34.38], [-7.41, -2.43, 34.5], [-1.82, 0.73, 33.05], [-0.86, 5.34, 32.88]], "relaxed_positions_A": [[-7.14, 2.06, 7.07], [-5.36, 1.03, 7.6], [-7.14, 0.0, 9.5], [-7.14, 2.06, 11.38], [-5.36, 1.03, 11.83], [-7.14, 2.06, 13.55], [-5.36, 1.03, 13.99], [-7.14, 0.0, 15.89], [-7.14, 2.06, 17.78], [-5.36, 1.03, 18.22], [-7.14, 2.06, 19.94], [-5.36, 1.03, 20.39], [-7.14, 0.0, 22.28], [-7.14, 2.06, 24.17], [-5.36, 1.03, 24.62], [-7.14, 2.09, 26.36], [-5.37, 1.0, 26.78], [-7.12, -0.02, 28.51], [-7.23, 2.0, 30.2], [-5.7, 0.88, 30.94], [-3.57, 2.06, 7.07], [-1.79, 1.03, 7.6], [-3.57, 0.0, 9.5], [-3.57, 2.06, 11.38], [-1.79, 1.03, 11.83], [-3.57, 2.06, 13.55], [-1.79, 1.03, 13.99], [-3.57, 0.0, 15.89], [-3.57, 2.06, 17.78], [-1.79, 1.03, 18.22], [-3.57, 2.06, 19.94], [-1.79, 1.03, 20.39], [-3.57, 0.0, 22.28], [-3.57, 2.06, 24.17], [-1.79, 1.03, 24.62], [-3.59, 2.05, 26.36], [-1.8, 1.05, 26.78], [-3.62, -0.07, 28.78], [-3.83, 2.06, 30.83], [-2.15, 0.98, 31.13], [-5.36, -1.03, 7.07], [-3.57, 4.12, 7.6], [-5.35, 3.1, 9.5], [-5.36, -1.03, 11.38], [-3.57, 4.12, 11.83], [-5.36, -1.03, 13.55], [-3.57, 4.12, 13.99], [-5.36, 3.09, 15.89], [-5.36, -1.03, 17.78], [-3.57, 4.12, 18.22], [-5.36, -1.03, 19.94], [-3.57, 4.12, 20.39], [-5.36, 3.09, 22.28], [-5.36, -1.03, 24.17], [-3.57, 4.12, 24.62], [-5.33, -1.06, 26.33], [-3.54, 4.12, 26.8], [-5.23, 3.14, 28.81], [-5.21, -1.1, 30.78], [-3.17, 4.0, 31.31], [-0.0, 2.06, 7.07], [-7.14, -2.06, 7.6], [-8.93, -3.09, 9.5], [-0.0, 2.06, 11.38], [-7.14, -2.06, 11.83], [0.0, 2.06, 13.55], [-7.14, -2.06, 13.99], [0.0, 0.0, 15.89], [0.0, 2.06, 17.78], [-7.14, -2.06, 18.22], [0.0, 2.06, 19.94], [-7.14, -2.06, 20.39], [0.0, 0.0, 22.28], [0.0, 2.06, 24.17], [-7.14, -2.06, 24.62], [-0.01, 2.05, 26.3], [-7.14, -2.03, 26.75], [-0.05, 0.15, 28.72], [-0.07, 2.03, 30.89], [-7.11, -2.18, 31.21], [-1.79, 5.16, 7.07], [-0.0, 4.12, 7.6], [-1.78, 3.1, 9.5], [-1.79, 5.15, 11.38], [0.0, 4.12, 11.83], [-1.79, 5.15, 13.55], [0.0, 4.12, 13.99], [-1.79, 3.09, 15.89], [-1.79, 5.15, 17.78], [0.0, 4.12, 18.22], [-1.79, 5.15, 19.94], [0.0, 4.12, 20.39], [-1.79, 3.09, 22.28], [-1.79, 5.15, 24.17], [0.0, 4.12, 24.62], [-1.78, 5.17, 26.35], [-0.0, 4.1, 26.79], [-1.74, 3.09, 28.66], [-1.65, 5.14, 30.53], [-8.8, 0.93, 30.83], [-3.85, 2.27, 50.31], [-2.91, 0.72, 50.55], [-6.28, 3.81, 48.96], [-5.16, 2.27, 48.91], [-4.05, 2.27, 47.3], [-2.91, 3.81, 47.32], [-6.29, 3.81, 45.72], [-5.15, 2.27, 45.72], [-4.06, 2.27, 44.11], [-2.92, 3.81, 44.11], [-6.29, 0.72, 42.51], [-5.15, 2.27, 42.51], [-4.06, 2.27, 40.91], [-2.92, 0.72, 40.91], [-6.29, 3.81, 39.31], [-5.15, 2.27, 39.31], [-4.06, 2.27, 37.72], [-2.92, 3.82, 37.72], [-6.33, 3.82, 36.12], [-5.18, 2.28, 36.15], [-4.05, 2.3, 34.59], [-2.92, 3.82, 34.61], [-6.27, 3.74, 33.0], [-4.95, 2.32, 32.92], [-8.31, -0.83, 50.31], [-7.37, -2.37, 50.55], [-1.82, 3.81, 48.96], [-0.7, 2.27, 48.91], [-8.52, -0.82, 47.3], [-7.38, 0.72, 47.32], [-1.83, 3.81, 45.72], [-0.69, 2.27, 45.72], [-8.52, -0.82, 44.11], [-7.38, 0.72, 44.11], [-1.83, 0.72, 42.51], [-0.69, 2.27, 42.51], [-8.52, -0.82, 40.91], [-7.38, -2.37, 40.91], [-1.83, 3.81, 39.31], [-0.69, 2.27, 39.31], [-8.52, -0.82, 37.71], [-7.39, 0.73, 37.7], [-1.79, 3.82, 36.15], [-0.65, 2.28, 36.09], [-8.48, -0.79, 34.47], [-7.35, 0.76, 34.41], [-1.92, 3.8, 33.0], [-0.68, 2.3, 32.93], [-3.85, -0.83, 50.31], [-2.91, 3.81, 50.55], [-6.28, 0.72, 48.96], [-5.16, -0.83, 48.91], [-4.05, -0.82, 47.3], [-2.91, 0.72, 47.32], [-6.29, 0.72, 45.72], [-5.15, -0.82, 45.72], [-4.06, -0.82, 44.11], [-2.92, 0.72, 44.11], [-6.29, 3.81, 42.51], [-5.15, -0.82, 42.51], [-4.06, -0.82, 40.91], [-2.92, 3.81, 40.91], [-6.29, 0.72, 39.31], [-5.15, -0.82, 39.31], [-4.07, -0.82, 37.7], [-2.92, 0.72, 37.71], [-6.31, 0.74, 36.09], [-5.18, -0.82, 36.1], [-4.06, -0.84, 34.52], [-2.97, 0.74, 34.58], [-6.05, 0.77, 32.94], [-5.14, -0.89, 32.93], [-8.31, 2.27, 50.31], [-7.37, 0.72, 50.55], [-1.82, 0.72, 48.96], [-0.7, 5.36, 48.91], [-8.52, 2.27, 47.3], [-7.38, -2.37, 47.32], [-1.83, 0.72, 45.72], [-0.69, 5.36, 45.72], [-8.52, 2.27, 44.11], [-7.38, -2.37, 44.11], [-1.83, 3.81, 42.51], [-0.69, 5.36, 42.51], [-8.52, 2.27, 40.91], [-7.38, 0.72, 40.91], [-1.83, 0.72, 39.31], [-0.69, 5.36, 39.31], [-8.52, 2.27, 37.7], [-7.39, -2.37, 37.72], [-1.8, 0.72, 36.12], [-0.66, 5.36, 36.08], [-8.59, 2.25, 34.38], [-7.42, -2.4, 34.51], [-1.83, 0.77, 33.05], [-0.87, 5.37, 32.88]], "largest_force_eV_per_A": 0.017}, "run_times": ["structure search with the learned potential PET-MAD and D3 (196 atoms): 313 s on 16 vCPUs (AMD EPYC).", "r²SCAN+rVV10 potentials and edges of a bulk crystal in our DFT code, 2 runs (2 to 5 atoms): 5 to 6 s each on 16 vCPUs (AMD EPYC).", "HSE06 band edges of a bulk crystal in our DFT code, 2 runs (2 to 5 atoms): 4 to 7 s each on 16 vCPUs (AMD EPYC).", "r²SCAN+rVV10 relaxation of a slab in our DFT code, 3 runs (96 to 196 atoms): 80 to 1,612 s each on 16 vCPUs (AMD EPYC).", "r²SCAN+rVV10 single point of a slab in our DFT code, 3 runs (96 to 196 atoms): 63 to 725 s each on 16 vCPUs (AMD EPYC, Intel Xeon)."]}